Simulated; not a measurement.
{"material": "Pbcn MgTe₂O₅(001) on I4/mmm SrO₂(001)", "family": "junctions of semiconductors and insulators", "design": {"substrate": "SrO2", "film": "MgTe2O5", "fit": 1}, "method": "One abrupt interface between two stoichiometric slabs in vacuum, at 0 K, with the film strained to the substrate. Indices are on the axes of each space group's standard setting. Each crystal was relaxed beforehand in r²SCAN+rVV10 in VASP. The learned potential PET-MAD ranked its faces and endings, and with D3 chose the arrangement, and but for magnetic metals and some other magnets set the film's thinning and inner displacements and each slab's far face, which DFT holds as they are. r²SCAN+rVV10 in our DFT code (PAW, 480 eV, dipole correction) relaxed up to 6 Å on each side of the interface, and the same atoms of each slab alone, for up to three pairs of endings. The values are those of the pair with the highest work of separation less the cost of its two cuts, which is the potential's less what the bare slabs gain in DFT. Band edges are those of the unstrained bulk crystals in HSE06, plus any spin–orbit shift from r²SCAN in VASP, lined up by the atoms' potentials in each slab's middle, and followed to the interface along any field there.", "check_against_measurements": {"summary": "The valence offsets were compared with published measurements on 103 pairs, whatever face was measured, and the conduction offsets on 40, many of them derived from measured gaps. They were 0.91 and 0.93 eV off (root mean square). Half of the valence offsets were within 0.38 eV, but 19 missed by over 1 eV, and the worst by 3.9 eV. Sorted afterwards, those with a face that is said to be made neutral by a partly filled plane, or with a warning of a field, did no better than predicting no change, and those with a gap of over 6 eV were about 1.2 eV off. The work and the dipole are unchecked. About a fifth of the library was added after this comparison: most of its magnets, ordered alloys and semimetals, every crystal of over 24 atoms, and those with Pr, Nd or a noble gas.", "properties": {"valence offset": {"bar": "missed, with a mean error in a change of 0.92 eV, against a bar of 0.35 and 1.76 for predicting no change", "least_change_taken_as_resolved": "0.95 eV"}, "conduction offset": {"bar": "missed, with a mean error in a change of 0.70 eV, against a bar of 0.35 and 1.42 for predicting no change", "least_change_taken_as_resolved": "0.95 eV"}}}, "known_limit": "Our DFT code often warns that a k-mesh, which is shifted off Γ, lacks the crystal's symmetry. For 107 bulk crystals with that warning, the HSE06 gaps were within 0.1 eV of VASP's. Its effect on the slabs is untested.", "warnings": ["Only those faces of MgTe₂O₅ that have small cells were tried, so it may have one of lower energy.", "Nothing tests how far the two crystals would react in time, or whether this interface could be grown. Other faces, endings or oxygen contents can give very different values."], "caution": "Some of these results are doubtful; see the notes after them.", "substrate": {"formula": "SrO2", "space_group": "I4/mmm", "lattice_lengths_A": [3.532, 3.532, 6.64], "face": "(001)", "cells_in_the_ending": 1, "outer_planes_before_relaxing": "O, Sr at 0.7 Å, O at 1.5 Å", "on_the_relaxed_bare_face": "each element's outermost atom lies at a depth of 0.0 Å for O and 0.8 Å for Sr", "hse06_gap_eV": 4.7, "r2scan_rvv10_gap_without_spin_orbit_coupling_eV": 3.46, "spin_orbit_coupling_included": true, "bare_ionisation_energy_eV": 5.97, "bare_electron_affinity_eV": 1.27}, "film": {"formula": "MgTe2O5", "space_group": "Pbcn", "lattice_lengths_A": [7.217, 10.587, 5.939], "face": "(001)", "cells_in_the_ending": 1, "outer_planes_before_relaxing": "Te₂O₂, O₂ at 1.1 Å, Mg₂O₂ at 1.5 Å, O₂ at 1.8 Å (the cut goes through a plane of Te₄O₂, and leaves it partly filled, with Te₂O₂)", "on_the_relaxed_bare_face": "each element's outermost atom lies at a depth of 0.0 Å for Te, 0.4 Å for O and 1.6 Å for Mg", "note": "The lattice lengths are the unstrained crystal's, and the bare levels the strained film's.", "hse06_gap_eV": 3.27, "r2scan_rvv10_gap_without_spin_orbit_coupling_eV": 2.68, "spin_orbit_coupling_included": true, "bare_ionisation_energy_eV": 5.09, "bare_electron_affinity_eV": 1.81}, "fit": "1 cell of MgTe₂O₅(001) on 6 of SrO₂(001), with [100] along [100], in 74.8 Å² and 220 atoms; the film is strained by +0.1% and −2.1% in the plane and +1.2% along its normal", "values": {"valence_offset_eV": 0.91, "conduction_offset_eV": -0.52, "work_of_separation_J_per_m2": 0.23, "shortest_distance_across_A": 2.51, "interface_dipole_eV": 0.02, "alignment": "straddling (type I), with the lower conduction edge in MgTe₂O₅ and the higher valence edge in MgTe₂O₅"}, "standard_errors": {}, "definitions": {"valence_offset_eV": "The film's valence edge less the substrate's.", "conduction_offset_eV": "The film's conduction edge less the substrate's.", "work_of_separation_J_per_m2": "The energy to part the interface into two relaxed slabs, with the film still strained.", "shortest_distance_across_A": "The shortest distance between an atom of the substrate and one of the film.", "interface_dipole_eV": "How far joining raises the film's levels against the substrate's, from where a common vacuum level puts them."}, "search": ["the learned potential PET-MAD, with D3's dispersion, relaxed 32 placings, and has a work of separation of 0.24 J/m² for this one", "SrO₂ ends, before relaxing and in one cell of its face, in O, Sr at 0.7 Å, O at 1.5 Å", "MgTe₂O₅ ends, before relaxing and in one cell of its face, in Te₂O₂, O₂ at 1.1 Å, Mg₂O₂ at 1.5 Å, O₂ at 1.8 Å (the cut goes through a plane of Te₄O₂, and leaves it partly filled, with Te₂O₂)"], "other_endings": [], "bonding": "shortest distance across 2.51 Å (Te–O, the film's atom first); contacts within 1.17 times their covalent radii and 0.7 Å of both atoms' shortest: O–Sr 1.3 per nm² at 2.84 Å, Te–Sr 1.3 per nm² at 3.45 Å", "structure": {"cell_A": [[7.063, 0.0, 0.0], [0.0, 10.595, 0.0], [0.0, 0.0, 56.0]], "symbols": "O Sr O O Sr O O Sr O O Sr O O Sr O O Sr O O Sr O O Sr O O Sr O O Sr O O Sr O O Sr O O Sr O O Sr O O Sr O O Sr O O Sr O O Sr O O Sr O O Sr O O Sr O O Sr O O Sr O O Sr O O Sr O O Sr O O Sr O O Sr O O Sr O O Sr O O Sr O O Sr O O Sr O O Sr O O Sr O O Sr O Te Te O O O O Mg Mg O O O O O O Te Te Te Te O O O O Mg Mg O O O O O O Te Te Te Te O O O O Mg Mg O O O O O O Te Te Te Te O O O O Mg Mg O O O O O O Te Te Te Te O O O O Mg Mg O O O O O O Te Te Te Te O O O O Mg Mg O O O O O O Te Te Te Te O O O O Mg Mg O O O O O O Te Te", "substrate_atoms": 108, "positions_from_the_learned_potential_A": [[3.53, 3.52, 7.42], [1.76, 1.76, 8.22], [3.53, 3.53, 8.93], [1.76, 1.77, 10.77], [7.06, 0.0, 11.53], [1.77, 1.77, 12.27], [0.0, 0.0, 14.09], [1.77, 1.77, 14.84], [0.0, 0.0, 15.59], [1.77, 1.77, 17.41], [0.0, 0.0, 18.16], [1.77, 1.77, 18.91], [0.0, 0.0, 20.73], [1.75, 1.77, 21.47], [0.01, 10.59, 22.21], [1.65, 1.82, 24.11], [7.06, 0.02, 24.65], [1.76, 1.72, 25.62], [3.53, 7.06, 7.42], [1.76, 5.29, 8.22], [3.53, 7.06, 8.93], [1.76, 5.3, 10.77], [7.06, 3.53, 11.53], [1.77, 5.3, 12.27], [0.0, 3.53, 14.09], [1.77, 5.3, 14.84], [0.0, 3.53, 15.59], [1.77, 5.3, 17.41], [0.0, 3.53, 18.16], [1.77, 5.3, 18.91], [0.0, 3.53, 20.73], [1.76, 5.28, 21.49], [7.06, 3.53, 22.23], [1.73, 5.27, 24.1], [7.05, 3.56, 25.21], [1.87, 5.31, 25.6], [3.53, 10.59, 7.42], [1.76, 8.82, 8.22], [3.53, 10.59, 8.93], [1.76, 8.83, 10.77], [7.06, 7.06, 11.53], [1.77, 8.83, 12.27], [0.0, 7.06, 14.09], [1.77, 8.83, 14.84], [0.0, 7.06, 15.59], [1.77, 8.83, 17.41], [0.0, 7.06, 18.16], [1.77, 8.83, 18.91], [0.0, 7.06, 20.73], [1.78, 8.83, 21.46], [0.01, 7.05, 22.22], [1.81, 8.86, 24.05], [0.07, 7.09, 24.72], [1.72, 8.83, 25.55], [7.06, 3.52, 7.42], [5.29, 1.76, 8.22], [7.06, 3.53, 8.93], [5.29, 1.77, 10.77], [3.53, 0.0, 11.53], [5.3, 1.77, 12.27], [3.53, 0.0, 14.09], [5.3, 1.77, 14.84], [3.53, 0.0, 15.59], [5.3, 1.77, 17.41], [3.53, 0.0, 18.16], [5.3, 1.77, 18.91], [3.53, 0.0, 20.73], [5.31, 1.77, 21.49], [3.52, 0.02, 22.22], [5.24, 1.73, 24.12], [3.5, 10.58, 24.84], [5.26, 1.76, 25.62], [7.06, 7.06, 7.42], [5.29, 5.29, 8.22], [7.06, 7.06, 8.93], [5.29, 5.3, 10.77], [3.53, 3.53, 11.53], [5.3, 5.3, 12.27], [3.53, 3.53, 14.09], [5.3, 5.3, 14.84], [3.53, 3.53, 15.59], [5.3, 5.3, 17.41], [3.53, 3.53, 18.16], [5.3, 5.3, 18.91], [3.53, 3.53, 20.73], [5.32, 5.29, 21.47], [3.55, 3.54, 22.22], [5.26, 5.17, 24.25], [3.44, 3.46, 24.67], [5.45, 5.6, 25.68], [7.06, 10.59, 7.42], [5.29, 8.82, 8.22], [7.06, 10.59, 8.93], [5.29, 8.83, 10.77], [3.53, 7.06, 11.53], [5.3, 8.83, 12.27], [3.53, 7.06, 14.09], [5.3, 8.83, 14.84], [3.53, 7.06, 15.59], [5.3, 8.83, 17.41], [3.53, 7.06, 18.16], [5.3, 8.83, 18.91], [3.53, 7.06, 20.73], [5.28, 8.83, 21.46], [3.54, 7.03, 22.22], [5.37, 8.8, 23.97], [3.55, 7.08, 24.78], [5.25, 8.85, 25.46], [1.14, 10.02, 48.57], [2.39, 4.72, 48.58], [2.72, 9.15, 48.23], [0.81, 3.85, 48.23], [1.3, 1.01, 47.58], [2.23, 6.31, 47.59], [3.64, 7.88, 47.02], [6.96, 2.58, 47.02], [3.6, 3.87, 47.35], [7.0, 9.17, 47.34], [5.0, 6.42, 46.79], [5.6, 1.13, 46.79], [5.97, 3.93, 45.93], [4.62, 9.23, 45.93], [4.44, 4.97, 45.79], [6.15, 10.27, 45.78], [2.65, 1.57, 45.68], [0.89, 6.87, 45.68], [1.04, 2.48, 45.36], [2.5, 7.77, 45.36], [2.24, 0.08, 44.6], [1.29, 5.38, 44.6], [3.55, 9.13, 44.18], [7.04, 3.83, 44.18], [3.54, 2.58, 44.2], [7.05, 7.87, 44.21], [5.63, 5.4, 43.79], [4.96, 0.1, 43.79], [4.61, 7.9, 42.96], [5.98, 2.6, 42.96], [6.14, 6.87, 42.74], [4.45, 1.58, 42.73], [0.92, 10.22, 42.64], [2.61, 4.92, 42.64], [2.45, 9.2, 42.42], [1.08, 3.91, 42.42], [1.37, 1.15, 41.63], [2.17, 6.45, 41.63], [3.53, 7.98, 41.18], [7.06, 2.68, 41.18], [3.53, 3.9, 41.18], [0.0, 9.2, 41.18], [4.91, 6.44, 40.74], [5.69, 1.15, 40.74], [5.98, 3.91, 39.95], [4.61, 9.21, 39.95], [4.45, 4.92, 39.73], [6.15, 10.22, 39.72], [2.61, 1.58, 39.64], [0.92, 6.88, 39.64], [1.08, 2.6, 39.41], [2.46, 7.89, 39.41], [2.16, 0.06, 38.62], [1.37, 5.36, 38.62], [3.53, 9.12, 38.18], [0.0, 3.82, 38.18], [3.53, 2.6, 38.18], [7.06, 7.9, 38.18], [5.69, 5.35, 37.73], [4.9, 0.06, 37.74], [4.61, 7.9, 36.94], [5.98, 2.6, 36.94], [6.14, 6.87, 36.72], [4.45, 1.58, 36.72], [0.92, 10.22, 36.63], [2.61, 4.92, 36.63], [2.45, 9.2, 36.41], [1.08, 3.91, 36.4], [1.37, 1.15, 35.62], [2.17, 6.45, 35.62], [3.53, 7.98, 35.17], [7.06, 2.68, 35.17], [3.53, 3.9, 35.17], [0.0, 9.2, 35.17], [4.91, 6.44, 34.73], [5.69, 1.15, 34.72], [5.98, 3.91, 33.94], [4.61, 9.21, 33.94], [4.45, 4.92, 33.71], [6.15, 10.22, 33.71], [2.61, 1.58, 33.62], [0.92, 6.88, 33.62], [1.02, 2.51, 33.39], [2.51, 7.82, 33.38], [2.18, 0.08, 32.56], [1.39, 5.33, 32.68], [3.56, 9.09, 32.15], [0.01, 3.81, 32.18], [3.53, 2.59, 32.18], [0.08, 7.82, 32.05], [5.77, 5.37, 31.73], [4.88, 0.07, 31.76], [4.61, 7.74, 30.89], [6.03, 2.49, 31.0], [6.22, 6.82, 30.62], [4.42, 1.57, 30.69], [0.95, 10.26, 30.64], [2.65, 4.97, 30.67], [2.46, 9.19, 30.4], [1.12, 3.92, 30.43], [1.42, 1.08, 29.53], [2.16, 6.35, 29.52], [3.46, 7.85, 29.25], [0.09, 2.59, 29.34], [3.77, 3.83, 29.4], [6.99, 9.11, 29.2], [4.84, 6.29, 28.43], [5.72, 1.05, 28.85], [6.33, 3.81, 27.93], [4.3, 9.26, 28.08], [4.62, 4.55, 27.78], [5.95, 10.04, 27.88]], "relaxed_positions_A": [[3.53, 3.52, 7.42], [1.76, 1.76, 8.22], [3.53, 3.53, 8.93], [1.76, 1.77, 10.77], [7.06, 0.0, 11.53], [1.77, 1.77, 12.27], [0.0, 0.0, 14.09], [1.77, 1.77, 14.84], [0.0, 0.0, 15.59], [1.77, 1.77, 17.41], [0.0, 0.0, 18.16], [1.77, 1.77, 18.91], [0.0, 0.0, 20.73], [1.75, 1.78, 21.47], [0.01, 10.6, 22.2], [1.66, 1.81, 24.09], [7.05, 0.02, 24.64], [1.75, 1.71, 25.59], [3.53, 7.06, 7.42], [1.76, 5.29, 8.22], [3.53, 7.06, 8.93], [1.76, 5.3, 10.77], [7.06, 3.53, 11.53], [1.77, 5.3, 12.27], [0.0, 3.53, 14.09], [1.77, 5.3, 14.84], [0.0, 3.53, 15.59], [1.77, 5.3, 17.41], [0.0, 3.53, 18.16], [1.77, 5.3, 18.91], [0.0, 3.53, 20.73], [1.76, 5.28, 21.49], [7.06, 3.53, 22.23], [1.71, 5.26, 24.09], [7.05, 3.56, 25.2], [1.9, 5.31, 25.58], [3.53, 10.59, 7.42], [1.76, 8.82, 8.22], [3.53, 10.59, 8.93], [1.76, 8.83, 10.77], [7.06, 7.06, 11.53], [1.77, 8.83, 12.27], [0.0, 7.06, 14.09], [1.77, 8.83, 14.84], [0.0, 7.06, 15.59], [1.77, 8.83, 17.41], [0.0, 7.06, 18.16], [1.77, 8.83, 18.91], [0.0, 7.06, 20.73], [1.78, 8.83, 21.47], [0.01, 7.05, 22.21], [1.82, 8.86, 24.03], [0.08, 7.1, 24.71], [1.73, 8.83, 25.53], [7.06, 3.52, 7.42], [5.29, 1.76, 8.22], [7.06, 3.53, 8.93], [5.29, 1.77, 10.77], [3.53, 0.0, 11.53], [5.3, 1.77, 12.27], [3.53, 0.0, 14.09], [5.3, 1.77, 14.84], [3.53, 0.0, 15.59], [5.3, 1.77, 17.41], [3.53, 0.0, 18.16], [5.3, 1.77, 18.91], [3.53, 0.0, 20.73], [5.31, 1.78, 21.5], [3.52, 0.03, 22.22], [5.24, 1.71, 24.1], [3.49, 10.58, 24.84], [5.26, 1.76, 25.6], [7.06, 7.06, 7.42], [5.29, 5.29, 8.22], [7.06, 7.06, 8.93], [5.29, 5.3, 10.77], [3.53, 3.53, 11.53], [5.3, 5.3, 12.27], [3.53, 3.53, 14.09], [5.3, 5.3, 14.84], [3.53, 3.53, 15.59], [5.3, 5.3, 17.41], [3.53, 3.53, 18.16], [5.3, 5.3, 18.91], [3.53, 3.53, 20.73], [5.32, 5.29, 21.48], [3.55, 3.54, 22.21], [5.25, 5.15, 24.21], [3.44, 3.45, 24.65], [5.46, 5.59, 25.63], [7.06, 10.59, 7.42], [5.29, 8.82, 8.22], [7.06, 10.59, 8.93], [5.29, 8.83, 10.77], [3.53, 7.06, 11.53], [5.3, 8.83, 12.27], [3.53, 7.06, 14.09], [5.3, 8.83, 14.84], [3.53, 7.06, 15.59], [5.3, 8.83, 17.41], [3.53, 7.06, 18.16], [5.3, 8.83, 18.91], [3.53, 7.06, 20.73], [5.28, 8.83, 21.46], [3.54, 7.03, 22.22], [5.36, 8.77, 23.96], [3.56, 7.08, 24.76], [5.26, 8.87, 25.44], [1.14, 10.01, 48.58], [2.39, 4.71, 48.58], [2.72, 9.14, 48.23], [0.81, 3.84, 48.23], [1.3, 1.0, 47.58], [2.24, 6.3, 47.59], [3.64, 7.87, 47.02], [6.96, 2.57, 47.02], [3.61, 3.86, 47.36], [7.0, 9.16, 47.35], [5.0, 6.42, 46.8], [5.6, 1.12, 46.79], [5.98, 3.92, 45.93], [4.62, 9.22, 45.93], [4.45, 4.96, 45.79], [6.15, 10.26, 45.78], [2.65, 1.57, 45.68], [0.89, 6.86, 45.68], [1.04, 2.47, 45.36], [2.5, 7.77, 45.36], [2.24, 0.07, 44.6], [1.29, 5.37, 44.6], [3.55, 9.12, 44.18], [7.04, 3.82, 44.18], [3.54, 2.57, 44.2], [7.05, 7.87, 44.21], [5.63, 5.39, 43.79], [4.97, 0.1, 43.79], [4.62, 7.89, 42.96], [5.99, 2.59, 42.96], [6.15, 6.87, 42.74], [4.45, 1.57, 42.74], [0.92, 10.21, 42.64], [2.61, 4.91, 42.64], [2.45, 9.2, 42.42], [1.08, 3.9, 42.42], [1.37, 1.14, 41.63], [2.17, 6.44, 41.64], [3.54, 7.97, 41.19], [7.06, 2.67, 41.19], [3.53, 3.89, 41.19], [0.0, 9.2, 41.18], [4.91, 6.44, 40.74], [5.69, 1.14, 40.74], [5.98, 3.9, 39.95], [4.61, 9.2, 39.95], [4.45, 4.92, 39.73], [6.15, 10.22, 39.73], [2.61, 1.58, 39.64], [0.92, 6.87, 39.64], [1.08, 2.59, 39.42], [2.46, 7.88, 39.41], [2.16, 0.05, 38.63], [1.37, 5.35, 38.62], [3.53, 9.11, 38.18], [0.0, 3.82, 38.18], [3.54, 2.59, 38.18], [7.06, 7.89, 38.18], [5.69, 5.34, 37.74], [4.9, 0.05, 37.74], [4.62, 7.89, 36.95], [5.99, 2.59, 36.95], [6.15, 6.87, 36.73], [4.45, 1.57, 36.72], [0.92, 10.21, 36.63], [2.61, 4.91, 36.63], [2.45, 9.2, 36.41], [1.08, 3.9, 36.41], [1.37, 1.14, 35.62], [2.17, 6.44, 35.62], [3.54, 7.97, 35.17], [7.06, 2.67, 35.17], [3.53, 3.89, 35.17], [0.0, 9.2, 35.17], [4.91, 6.44, 34.73], [5.69, 1.14, 34.73], [5.98, 3.9, 33.94], [4.61, 9.2, 33.94], [4.45, 4.92, 33.72], [6.15, 10.22, 33.71], [2.61, 1.58, 33.63], [0.92, 6.87, 33.63], [1.03, 2.51, 33.39], [2.5, 7.81, 33.38], [2.17, 0.09, 32.56], [1.39, 5.34, 32.68], [3.55, 9.09, 32.15], [0.02, 3.8, 32.18], [3.53, 2.59, 32.19], [0.08, 7.82, 32.05], [5.78, 5.37, 31.73], [4.88, 0.08, 31.77], [4.61, 7.74, 30.9], [6.02, 2.49, 31.0], [6.22, 6.83, 30.64], [4.42, 1.57, 30.7], [0.95, 10.26, 30.61], [2.65, 4.97, 30.64], [2.47, 9.2, 30.39], [1.12, 3.93, 30.42], [1.41, 1.08, 29.53], [2.16, 6.35, 29.51], [3.47, 7.85, 29.24], [0.08, 2.59, 29.33], [3.74, 3.84, 29.35], [7.02, 9.13, 29.16], [4.81, 6.28, 28.39], [5.73, 1.05, 28.81], [6.31, 3.82, 27.92], [4.33, 9.25, 28.08], [4.6, 4.55, 27.75], [5.96, 10.05, 27.86]], "largest_force_eV_per_A": 0.024}, "notes_on_the_results": {"warnings": ["MgTe₂O₅'s bare levels, and so the dipole, are those of its partly filled plane, and may be far from a real surface's. So may the line-up, where the crystals hardly bond."]}, "run_times": ["structure search with the learned potential PET-MAD and D3 (220 atoms): 730 s on 16 vCPUs (AMD EPYC).", "r²SCAN+rVV10 potentials and edges of a bulk crystal in our DFT code, 2 runs (3 to 32 atoms): 7 to 8 s each on 16 vCPUs (AMD EPYC, Intel Xeon).", "HSE06 band edges of a bulk crystal in our DFT code (3 atoms): 8 s on 16 vCPUs (Intel Xeon).", "HSE06 band edges of a bulk crystal in our DFT code (32 atoms): 12 s on 60 vCPUs (AMD EPYC).", "r²SCAN+rVV10 relaxation of a slab in our DFT code, 3 runs (108 to 220 atoms): 84 to 931 s each on 16 vCPUs (AMD EPYC, Intel Xeon).", "r²SCAN+rVV10 single point of a slab in our DFT code, 3 runs (108 to 220 atoms): 57 to 287 s each on 16 vCPUs (AMD EPYC, Intel Xeon)."]}